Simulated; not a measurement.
{"material": "Pnma GeS(001) on P2/c Lu₂WO₆(001)", "family": "junctions of semiconductors and insulators", "design": {"substrate": "Lu2WO6", "film": "GeS", "fit": 1}, "method": "One abrupt interface between two stoichiometric slabs in vacuum, at 0 K, with the film strained to the substrate. Indices are on the axes of each space group's standard setting. Each crystal was relaxed beforehand in r²SCAN+rVV10 in VASP. The learned potential PET-MAD ranked its faces and endings, and with D3 chose the arrangement, and but for magnetic metals and some other magnets set the film's thinning and inner displacements and each slab's far face, which DFT holds as they are. r²SCAN+rVV10 in our DFT code (PAW, 480 eV, dipole correction) relaxed up to 6 Å on each side of the interface, and the same atoms of each slab alone, for up to three pairs of endings. The values are those of the pair with the highest work of separation less the cost of its two cuts, which is the potential's less what the bare slabs gain in DFT. Band edges are those of the unstrained bulk crystals in HSE06, plus any spin–orbit shift from r²SCAN in VASP, lined up by the atoms' potentials in each slab's middle, and followed to the interface along any field there.", "check_against_measurements": {"summary": "The valence offsets were compared with published measurements on 103 pairs, whatever face was measured, and the conduction offsets on 40, many of them derived from measured gaps. They were 0.91 and 0.93 eV off (root mean square). Half of the valence offsets were within 0.38 eV, but 19 missed by over 1 eV, and the worst by 3.9 eV. Sorted afterwards, those with a face that is said to be made neutral by a partly filled plane, or with a warning of a field, did no better than predicting no change, and those with a gap of over 6 eV were about 1.2 eV off. The work and the dipole are unchecked. About a fifth of the library was added after this comparison: most of its magnets, ordered alloys and semimetals, every crystal of over 24 atoms, and those with Pr, Nd or a noble gas.", "properties": {"valence offset": {"bar": "missed, with a mean error in a change of 0.92 eV, against a bar of 0.35 and 1.76 for predicting no change", "least_change_taken_as_resolved": "0.95 eV"}, "conduction offset": {"bar": "missed, with a mean error in a change of 0.70 eV, against a bar of 0.35 and 1.42 for predicting no change", "least_change_taken_as_resolved": "0.95 eV"}}}, "known_limit": "Where our DFT code holds a lanthanide's 4f shell in the core, it uses pslibrary's PAW files with an added f projector. That projector was set by agreement with VASP, so a repeat in VASP isn't wholly independent.", "warnings": ["The 4f electrons of Lu are held in the core, as for a trivalent atom, by pslibrary's PAW files with an added f projector that was set by agreement with VASP.", "Only those faces of Lu₂WO₆ that have small cells were tried, so it may have one of lower energy.", "Nothing tests how far the two crystals would react in time, or whether this interface could be grown. Other faces, endings or oxygen contents can give very different values."], "substrate": {"formula": "Lu2WO6", "space_group": "P2/c", "lattice_lengths_A": [7.454, 5.209, 11.105], "face": "(001)", "cells_in_the_ending": 1, "outer_planes_before_relaxing": "LuO₂, WO₂ at 0.6 Å, Lu₂O₂ at 2.0 Å, O₂ at 2.4 Å", "on_the_relaxed_bare_face": "each element's outermost atom lies at a depth of 0.0 Å for O, 0.3 Å for Lu and 0.7 Å for W", "hse06_gap_eV": 4.74, "r2scan_rvv10_gap_without_spin_orbit_coupling_eV": 3.73, "spin_orbit_coupling_included": true, "bare_ionisation_energy_eV": 7.8, "bare_electron_affinity_eV": 3.06}, "film": {"formula": "GeS", "space_group": "Pnma", "lattice_lengths_A": [10.519, 3.602, 4.409], "face": "(001)", "cells_in_the_ending": 1, "outer_planes_before_relaxing": "Ge, S₂ at 1.6 Å, Ge at 2.2 Å", "on_the_relaxed_bare_face": "each element's outermost atom lies at a depth of 0.0 Å for Ge and 1.2 Å for S", "note": "The lattice lengths are the unstrained crystal's, and the bare levels the strained film's.", "hse06_gap_eV": 1.69, "r2scan_rvv10_gap_without_spin_orbit_coupling_eV": 1.3, "spin_orbit_coupling_included": true, "bare_ionisation_energy_eV": 5.11, "bare_electron_affinity_eV": 3.42}, "fit": "2 cells of GeS(001) on 2 of Lu₂WO₆(001), with [010] along [100], in 77.7 Å² and 224 atoms; the film is strained by +3.5% and −1.0% in the plane and −2.8% along its normal", "values": {"valence_offset_eV": 3.11, "conduction_offset_eV": 0.06, "work_of_separation_J_per_m2": 0.77, "shortest_distance_across_A": 1.77, "interface_dipole_eV": 0.42, "alignment": "between types I and II, as the two conduction edges are nearly level"}, "standard_errors": {}, "definitions": {"valence_offset_eV": "The film's valence edge less the substrate's.", "conduction_offset_eV": "The film's conduction edge less the substrate's.", "work_of_separation_J_per_m2": "The energy to part the interface into two relaxed slabs, with the film still strained.", "shortest_distance_across_A": "The shortest distance between an atom of the substrate and one of the film.", "interface_dipole_eV": "How far joining raises the film's levels against the substrate's, from where a common vacuum level puts them."}, "search": ["the learned potential PET-MAD, with D3's dispersion, relaxed 64 placings of 2 pairs of endings, and has a work of separation of 0.75 J/m² for this one", "Lu₂WO₆ ends, before relaxing and in one cell of its face, in LuO₂, WO₂ at 0.6 Å, Lu₂O₂ at 2.0 Å, O₂ at 2.4 Å", "GeS ends, before relaxing and in one cell of its face, in Ge, S₂ at 1.6 Å, Ge at 2.2 Å"], "other_endings": ["in the same DFT with Lu₂WO₆ ending in O, LuO at 1.3 Å, WO₂ at 1.7 Å, Lu₂O₂ at 3.1 Å (the cut goes through a plane of LuO₂, and leaves it partly filled, with O), which ranks 0.04 J/m² behind: valence offset +3.41 eV, conduction offset +0.35 eV, dipole +0.43 eV and work of separation 0.66 J/m², with a bare ionisation energy of 8.09 eV for Lu₂WO₆ and Ge–O nearest across (its joined cell's furthest atom, of Ge, moved 1.36 Å; less sure, for a rearranged joined cell)"], "bonding": "shortest distance across 1.77 Å (Ge–O, the film's atom first); contacts within 1.17 times their covalent radii and 0.7 Å of both atoms' shortest: Ge–O 1.3 per nm² at 1.77 Å, S–Lu 1.3 per nm² at 2.71 Å, Ge–W 1.3 per nm² at 2.80 Å", "structure": {"cell_A": [[0.0, 7.454, 0.0], [-10.417, 0.0, 0.0], [0.0, 0.0, 57.6]], "symbols": "O O Lu O W O O O Lu Lu O O W O O Lu O O O O Lu O W O O O Lu Lu O O W O O Lu O O O O Lu O W O O O Lu Lu O O W O O Lu O O O O Lu O W O O O Lu Lu O O W O O Lu O O O O Lu O W O O O Lu Lu O O W O O Lu O O O O Lu O W O O O Lu Lu O O W O O Lu O O O O Lu O W O O O Lu Lu O O W O O Lu O O O O Lu O W O O O Lu Lu O O W O O Lu O O Ge S S Ge Ge S S Ge Ge S S Ge Ge S S Ge Ge S S Ge Ge S S Ge Ge S S Ge Ge S S Ge Ge S S Ge Ge S S Ge Ge S S Ge Ge S S Ge Ge S S Ge Ge S S Ge Ge S S Ge Ge S S Ge Ge S S Ge Ge S S Ge Ge S S Ge Ge S S Ge", "substrate_atoms": 144, "positions_from_the_learned_potential_A": [[-1.51, 3.15, 7.07], [-0.17, 6.75, 6.96], [-3.35, 3.94, 7.2], [-2.87, 6.14, 7.23], [-3.96, 0.18, 7.6], [-4.04, 1.78, 6.82], [-4.93, 4.49, 8.73], [-2.47, 0.7, 8.84], [-1.01, 2.48, 8.95], [-1.29, 6.09, 8.86], [-2.5, 4.09, 9.26], [-4.99, 0.38, 9.19], [-3.96, 4.48, 10.51], [-4.46, 2.71, 10.47], [-2.81, 6.12, 10.56], [-3.53, 0.71, 10.86], [-0.18, 5.59, 10.9], [-1.83, 2.05, 11.18], [-3.39, 4.29, 12.27], [-5.04, 0.74, 12.45], [-1.64, 5.61, 12.56], [-2.41, 0.18, 12.83], [-1.28, 1.84, 12.92], [-0.73, 3.6, 12.92], [-0.19, 5.97, 14.13], [-2.7, 2.25, 14.18], [-4.25, 3.88, 14.39], [-3.97, 0.15, 14.39], [-2.7, 5.51, 14.61], [-0.19, 1.79, 14.65], [-1.28, 5.92, 15.86], [-0.73, 4.16, 15.86], [-2.41, 0.12, 15.96], [-1.64, 2.15, 16.23], [-5.04, 7.02, 16.34], [-3.39, 3.47, 16.52], [-1.82, 5.72, 17.63], [-0.17, 2.17, 17.82], [-3.57, 7.04, 17.92], [-2.8, 1.61, 18.19], [-3.93, 3.27, 18.29], [-4.48, 5.03, 18.29], [-5.02, 7.4, 19.5], [-2.5, 3.68, 19.54], [-0.96, 5.31, 19.76], [-1.24, 1.58, 19.76], [-2.5, 6.94, 19.97], [-5.02, 3.22, 20.02], [-3.93, 7.35, 21.23], [-4.48, 5.59, 21.23], [-2.8, 1.55, 21.33], [-3.57, 3.58, 21.6], [-0.17, 0.99, 21.7], [-1.82, 4.9, 21.89], [-3.4, 7.17, 23.01], [-5.01, 3.65, 23.28], [-1.67, 1.02, 23.27], [-2.38, 3.02, 23.58], [-1.27, 4.72, 23.63], [-0.71, 6.48, 23.69], [-0.21, 1.44, 24.93], [-2.79, 5.1, 24.68], [-4.11, 6.65, 25.17], [-3.83, 3.16, 25.29], [-2.74, 1.0, 25.39], [-0.26, 4.66, 25.36], [-1.2, 1.52, 26.54], [-0.77, 7.24, 26.94], [-2.24, 3.13, 26.77], [-0.9, 4.97, 27.38], [-4.97, 2.3, 27.21], [-3.1, 5.74, 27.29], [-6.72, 3.15, 7.07], [-5.38, 6.75, 6.96], [-8.56, 3.94, 7.2], [-8.08, 6.14, 7.23], [-9.17, 0.18, 7.6], [-9.25, 1.78, 6.82], [-10.14, 4.49, 8.73], [-7.68, 0.7, 8.84], [-6.22, 2.48, 8.95], [-6.5, 6.09, 8.86], [-7.71, 4.09, 9.26], [-10.2, 0.38, 9.19], [-9.17, 4.48, 10.51], [-9.67, 2.71, 10.47], [-8.02, 6.12, 10.56], [-8.74, 0.71, 10.86], [-5.39, 5.59, 10.9], [-7.04, 2.05, 11.18], [-8.59, 4.29, 12.27], [-10.25, 0.74, 12.45], [-6.85, 5.61, 12.56], [-7.62, 0.18, 12.83], [-6.49, 1.84, 12.92], [-5.94, 3.6, 12.92], [-5.39, 5.97, 14.13], [-7.91, 2.25, 14.18], [-9.46, 3.88, 14.39], [-9.17, 0.15, 14.39], [-7.91, 5.51, 14.61], [-5.39, 1.79, 14.65], [-6.49, 5.92, 15.86], [-5.94, 4.16, 15.86], [-7.62, 0.12, 15.96], [-6.85, 2.15, 16.23], [-10.25, 7.02, 16.34], [-8.59, 3.47, 16.52], [-7.03, 5.72, 17.63], [-5.37, 2.17, 17.82], [-8.78, 7.04, 17.92], [-8.01, 1.61, 18.19], [-9.14, 3.27, 18.29], [-9.69, 5.03, 18.29], [-10.23, 7.4, 19.5], [-7.71, 3.68, 19.54], [-6.17, 5.31, 19.76], [-6.45, 1.58, 19.76], [-7.71, 6.94, 19.97], [-10.23, 3.22, 20.02], [-9.14, 7.35, 21.23], [-9.69, 5.59, 21.23], [-8.01, 1.55, 21.33], [-8.78, 3.58, 21.6], [-5.37, 0.99, 21.7], [-7.03, 4.9, 21.89], [-8.59, 7.12, 22.98], [-10.23, 3.59, 23.22], [-6.9, 1.0, 23.26], [-7.57, 3.05, 23.6], [-6.45, 4.73, 23.64], [-5.89, 6.48, 23.71], [-5.39, 1.41, 24.89], [-7.89, 5.12, 24.9], [-9.48, 6.7, 25.24], [-9.11, 3.08, 25.23], [-7.95, 0.95, 25.33], [-5.41, 4.75, 25.53], [-6.38, 1.48, 26.46], [-6.24, 7.25, 27.11], [-7.48, 2.95, 26.86], [-7.1, 5.12, 26.99], [-10.28, 2.58, 27.17], [-9.08, 5.65, 27.15], [-7.88, 1.35, 50.78], [-8.88, 6.94, 49.54], [-5.84, 1.35, 49.51], [-0.88, 6.93, 49.05], [-6.16, 6.94, 47.93], [-0.61, 1.34, 47.5], [-3.81, 6.93, 47.36], [-8.66, 1.34, 46.79], [-3.51, 1.34, 45.79], [-9.01, 6.93, 45.23], [-5.86, 1.34, 45.12], [-0.94, 6.92, 44.6], [-6.15, 6.92, 43.55], [-0.65, 1.34, 43.03], [-3.79, 6.93, 42.98], [-8.71, 1.35, 42.46], [-3.5, 1.34, 41.4], [-8.99, 6.94, 40.89], [-5.86, 1.34, 40.83], [-0.94, 6.92, 40.32], [-6.15, 6.92, 39.26], [-0.65, 1.34, 38.74], [-3.79, 6.93, 38.69], [-8.71, 1.35, 38.17], [-3.5, 1.34, 37.12], [-8.99, 6.94, 36.6], [-5.86, 1.34, 36.55], [-0.94, 6.92, 36.03], [-6.15, 6.92, 34.97], [-0.65, 1.33, 34.46], [-3.81, 6.94, 34.33], [-8.73, 1.34, 33.81], [-3.46, 1.36, 32.79], [-9.0, 6.95, 32.25], [-5.84, 1.42, 32.14], [-0.92, 6.82, 31.59], [-6.22, 7.03, 30.62], [-0.7, 1.31, 30.14], [-3.81, 6.99, 30.08], [-2.75, 1.33, 28.92], [-7.88, 5.08, 50.78], [-8.88, 3.21, 49.54], [-5.84, 5.08, 49.51], [-0.88, 3.21, 49.05], [-6.16, 3.21, 47.93], [-0.61, 5.07, 47.5], [-3.81, 3.2, 47.36], [-8.66, 5.07, 46.79], [-3.51, 5.07, 45.79], [-9.01, 3.21, 45.23], [-5.86, 5.07, 45.12], [-0.94, 3.19, 44.6], [-6.15, 3.19, 43.55], [-0.65, 5.06, 43.03], [-3.79, 3.21, 42.98], [-8.71, 5.07, 42.46], [-3.5, 5.07, 41.4], [-8.99, 3.21, 40.89], [-5.86, 5.07, 40.83], [-0.94, 3.19, 40.32], [-6.15, 3.19, 39.26], [-0.65, 5.06, 38.74], [-3.79, 3.21, 38.69], [-8.71, 5.07, 38.17], [-3.5, 5.07, 37.12], [-8.99, 3.21, 36.6], [-5.86, 5.07, 36.55], [-0.94, 3.19, 36.03], [-6.15, 3.19, 34.97], [-0.63, 5.06, 34.46], [-3.8, 3.22, 34.35], [-8.7, 5.05, 33.78], [-3.44, 5.08, 32.75], [-9.01, 3.17, 32.24], [-5.82, 5.06, 32.02], [-0.94, 3.25, 31.62], [-5.99, 3.18, 30.47], [-0.47, 5.03, 30.08], [-3.62, 3.28, 29.95], [-4.35, 5.29, 28.44]], "relaxed_positions_A": [[-1.51, 3.15, 7.07], [-0.17, 6.75, 6.96], [-3.35, 3.94, 7.2], [-2.87, 6.14, 7.23], [-3.96, 0.18, 7.6], [-4.04, 1.78, 6.82], [-4.93, 4.49, 8.73], [-2.47, 0.7, 8.84], [-1.01, 2.48, 8.95], [-1.29, 6.09, 8.86], [-2.5, 4.09, 9.26], [-4.99, 0.38, 9.19], [-3.96, 4.48, 10.51], [-4.46, 2.71, 10.47], [-2.81, 6.12, 10.56], [-3.53, 0.71, 10.86], [-0.18, 5.59, 10.9], [-1.83, 2.05, 11.18], [-3.39, 4.29, 12.27], [-5.04, 0.74, 12.45], [-1.64, 5.61, 12.56], [-2.41, 0.18, 12.83], [-1.28, 1.84, 12.92], [-0.73, 3.6, 12.92], [-0.19, 5.97, 14.13], [-2.7, 2.25, 14.18], [-4.25, 3.88, 14.39], [-3.97, 0.15, 14.39], [-2.7, 5.51, 14.61], [-0.19, 1.79, 14.65], [-1.28, 5.92, 15.86], [-0.73, 4.16, 15.86], [-2.41, 0.12, 15.96], [-1.64, 2.15, 16.23], [-5.04, 7.02, 16.34], [-3.39, 3.47, 16.52], [-1.82, 5.72, 17.63], [-0.17, 2.17, 17.82], [-3.57, 7.04, 17.92], [-2.8, 1.61, 18.19], [-3.93, 3.27, 18.29], [-4.48, 5.03, 18.29], [-5.02, 7.4, 19.5], [-2.5, 3.68, 19.54], [-0.96, 5.31, 19.76], [-1.24, 1.58, 19.76], [-2.5, 6.94, 19.97], [-5.02, 3.22, 20.02], [-3.93, 7.35, 21.23], [-4.48, 5.59, 21.23], [-2.8, 1.55, 21.33], [-3.57, 3.58, 21.6], [-0.17, 0.99, 21.7], [-1.82, 4.9, 21.89], [-3.41, 7.16, 23.0], [-5.0, 3.66, 23.26], [-1.67, 1.01, 23.27], [-2.39, 3.0, 23.55], [-1.27, 4.69, 23.63], [-0.74, 6.47, 23.69], [-0.21, 1.42, 24.87], [-2.82, 5.08, 24.65], [-4.11, 6.63, 25.17], [-3.84, 3.14, 25.25], [-2.75, 0.98, 25.35], [-0.26, 4.64, 25.33], [-1.22, 1.52, 26.51], [-0.77, 7.2, 26.84], [-2.21, 3.14, 26.68], [-0.91, 5.02, 27.31], [-4.96, 2.27, 27.15], [-3.13, 5.74, 27.17], [-6.72, 3.15, 7.07], [-5.38, 6.75, 6.96], [-8.56, 3.94, 7.2], [-8.08, 6.14, 7.23], [-9.17, 0.18, 7.6], [-9.25, 1.78, 6.82], [-10.14, 4.49, 8.73], [-7.68, 0.7, 8.84], [-6.22, 2.48, 8.95], [-6.5, 6.09, 8.86], [-7.71, 4.09, 9.26], [-10.2, 0.38, 9.19], [-9.17, 4.48, 10.51], [-9.67, 2.71, 10.47], [-8.02, 6.12, 10.56], [-8.74, 0.71, 10.86], [-5.39, 5.59, 10.9], [-7.04, 2.05, 11.18], [-8.59, 4.29, 12.27], [-10.25, 0.74, 12.45], [-6.85, 5.61, 12.56], [-7.62, 0.18, 12.83], [-6.49, 1.84, 12.92], [-5.94, 3.6, 12.92], [-5.39, 5.97, 14.13], [-7.91, 2.25, 14.18], [-9.46, 3.88, 14.39], [-9.17, 0.15, 14.39], [-7.91, 5.51, 14.61], [-5.39, 1.79, 14.65], [-6.49, 5.92, 15.86], [-5.94, 4.16, 15.86], [-7.62, 0.12, 15.96], [-6.85, 2.15, 16.23], [-10.25, 7.02, 16.34], [-8.59, 3.47, 16.52], [-7.03, 5.72, 17.63], [-5.37, 2.17, 17.82], [-8.78, 7.04, 17.92], [-8.01, 1.61, 18.19], [-9.14, 3.27, 18.29], [-9.69, 5.03, 18.29], [-10.23, 7.4, 19.5], [-7.71, 3.68, 19.54], [-6.17, 5.31, 19.76], [-6.45, 1.58, 19.76], [-7.71, 6.94, 19.97], [-10.23, 3.22, 20.02], [-9.14, 7.35, 21.23], [-9.69, 5.59, 21.23], [-8.01, 1.55, 21.33], [-8.78, 3.58, 21.6], [-5.37, 0.99, 21.7], [-7.03, 4.9, 21.89], [-8.6, 7.12, 22.98], [-10.22, 3.58, 23.19], [-6.91, 0.99, 23.25], [-7.58, 3.04, 23.58], [-6.45, 4.72, 23.65], [-5.9, 6.48, 23.71], [-5.42, 1.44, 24.83], [-7.91, 5.11, 24.88], [-9.5, 6.72, 25.21], [-9.12, 3.05, 25.19], [-7.96, 0.92, 25.28], [-5.43, 4.72, 25.49], [-6.38, 1.46, 26.41], [-6.21, 7.2, 27.01], [-7.47, 2.96, 26.76], [-7.13, 5.12, 26.95], [-10.26, 2.52, 27.1], [-9.11, 5.63, 27.08], [-7.86, 1.35, 50.65], [-8.86, 6.94, 49.41], [-5.82, 1.35, 49.38], [-0.86, 6.94, 48.92], [-6.13, 6.94, 47.8], [-0.58, 1.34, 47.37], [-3.78, 6.94, 47.23], [-8.63, 1.34, 46.66], [-3.49, 1.34, 45.66], [-8.98, 6.94, 45.1], [-5.83, 1.34, 44.99], [-0.91, 6.93, 44.47], [-6.12, 6.92, 43.42], [-0.63, 1.34, 42.9], [-3.76, 6.94, 42.85], [-8.68, 1.35, 42.33], [-3.47, 1.35, 41.28], [-8.97, 6.94, 40.76], [-5.83, 1.34, 40.71], [-0.91, 6.93, 40.19], [-6.12, 6.92, 39.13], [-0.63, 1.34, 38.61], [-3.76, 6.94, 38.56], [-8.68, 1.35, 38.05], [-3.47, 1.35, 36.99], [-8.97, 6.94, 36.47], [-5.83, 1.34, 36.42], [-0.91, 6.93, 35.9], [-6.12, 6.92, 34.85], [-0.62, 1.33, 34.32], [-3.76, 6.94, 34.22], [-8.69, 1.34, 33.72], [-3.41, 1.36, 32.69], [-8.93, 6.94, 32.13], [-5.8, 1.42, 32.05], [-0.86, 6.8, 31.5], [-6.18, 7.03, 30.54], [-0.62, 1.3, 30.05], [-3.72, 6.98, 30.01], [-2.68, 1.32, 28.9], [-7.86, 5.08, 50.65], [-8.86, 3.22, 49.41], [-5.82, 5.08, 49.38], [-0.86, 3.21, 48.92], [-6.13, 3.21, 47.8], [-0.58, 5.07, 47.37], [-3.78, 3.21, 47.23], [-8.63, 5.07, 46.66], [-3.49, 5.07, 45.66], [-8.98, 3.21, 45.1], [-5.83, 5.07, 44.99], [-0.91, 3.2, 44.47], [-6.12, 3.2, 43.42], [-0.63, 5.07, 42.9], [-3.76, 3.21, 42.85], [-8.68, 5.08, 42.33], [-3.47, 5.08, 41.28], [-8.97, 3.21, 40.76], [-5.83, 5.07, 40.71], [-0.91, 3.2, 40.19], [-6.12, 3.2, 39.13], [-0.63, 5.07, 38.61], [-3.76, 3.21, 38.56], [-8.68, 5.08, 38.05], [-3.47, 5.08, 36.99], [-8.97, 3.21, 36.47], [-5.83, 5.07, 36.42], [-0.91, 3.2, 35.9], [-6.12, 3.2, 34.85], [-0.6, 5.06, 34.33], [-3.76, 3.22, 34.24], [-8.67, 5.04, 33.68], [-3.37, 5.08, 32.67], [-8.96, 3.17, 32.13], [-5.78, 5.07, 31.95], [-0.89, 3.26, 31.53], [-5.97, 3.19, 30.39], [-0.38, 5.01, 29.97], [-3.56, 3.29, 29.87], [-4.33, 5.29, 28.4]], "largest_force_eV_per_A": 0.034}, "run_times": ["structure search with the learned potential PET-MAD and D3 (224 atoms): 956 s on 16 vCPUs (AMD EPYC).", "r²SCAN+rVV10 potentials and edges of a bulk crystal in our DFT code (36 atoms): 31 s on 16 vCPUs (AMD EPYC).", "HSE06 band edges of a bulk crystal in our DFT code (36 atoms): 98 s on 60 vCPUs (AMD EPYC).", "r²SCAN+rVV10 potentials and edges of a bulk crystal in our DFT code (8 atoms): 6 s on 16 vCPUs (Intel Xeon).", "HSE06 band edges of a bulk crystal in our DFT code (8 atoms): 6 s on 16 vCPUs (AMD EPYC).", "r²SCAN+rVV10 relaxation of a slab in our DFT code, 7 runs (144 to 224 atoms): 550 to 9,579 s each on 16 vCPUs (Intel Xeon).", "r²SCAN+rVV10 single point of a slab in our DFT code, 4 runs (144 to 224 atoms): 430 to 2,682 s each on 16 vCPUs (Intel Xeon).", "r²SCAN+rVV10 relaxation of a slab in our DFT code (80 atoms): 93 s on 16 vCPUs (Intel Xeon).", "r²SCAN+rVV10 single point of a slab in our DFT code (80 atoms): 48 s on 16 vCPUs (Intel Xeon)."]}